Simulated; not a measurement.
{"material": "P6₂22 NbGe₂(10-10) on Ibam Ba₂ZnSb₂(010)", "family": "metals on semiconductors and insulators", "design": {"substrate": "Ba2ZnSb2", "film": "NbGe2", "fit": 1}, "method": "One abrupt interface between two stoichiometric slabs in vacuum, at 0 K, with the film strained to the substrate. Indices are on the axes of each space group's standard setting. Each crystal was relaxed beforehand in r²SCAN+rVV10 in VASP. The learned potential PET-MAD ranked its faces and endings, and with D3 chose the arrangement, and but for magnetic metals and some other magnets set the film's thinning and inner displacements and each slab's far face, which DFT holds as they are. r²SCAN+rVV10 in our DFT code (PAW, 480 eV, dipole correction) relaxed up to 6 Å on each side of the interface, and the same atoms of each slab alone, for up to three pairs of endings. The values are those of the pair with the highest work of separation less the cost of its two cuts, which is the potential's less what the bare slabs gain in DFT. Band edges are those of the unstrained bulk crystals in HSE06, plus any spin–orbit shift from r²SCAN in VASP, lined up by the atoms' potentials in each slab's middle, and followed to the interface along any field there.", "check_against_measurements": {"summary": "The barriers were compared with published measurements on 249 pairs, whatever face was measured and with a pair's two barriers related by its measured gap, and were 0.45 eV off for electrons and 0.53 for holes (root mean square), with the largest misses on wide gaps. Their differences between two substrates under one metal beat predicting none, though for electrons only narrowly without the gaps of over 5 eV, but those between two metals on one substrate didn't: they were 0.44 eV off against 0.38, though 70% of those measured at 0.2 eV or more had the right sign. The works were compared with those of 62 pairs, mostly from liquid drops on ceramics or glass and then raised by 28% (the median by which the solid metals' calculated surface energies exceed their liquids' measured surface tensions), and were 0.76 J/m² too high on average, most of all on nitrides, SiC and diamond, and their differences were worse than predicting none (1.04 against 0.54 J/m²). The dipole is unchecked. Where two metals' barriers were calculated to differ by 0.65 eV or more, the measured difference was typically a third of that, so a ranking of metals is the calculation's, and may not hold in real contacts. The 25 electron barriers that were calculated at 0.6 eV or less, with 1.5 eV or more for holes, were 0.5 eV too low on average. About a fifth of the library was added after this comparison: most of its magnets, ordered alloys and semimetals, every crystal of over 24 atoms, and those with Pr, Nd or a noble gas. Eleven electron barriers with those metals, seven of them Cr's, were then 0.77 eV off, or 0.43 without Cr on BN, which was 2.2 eV too low. Three more were stopped unfinished.", "properties": {"electron barrier": {"bar": "missed, with an error in a change of substrate of 0.63 eV, against a bar of 0.40 and 1.31 for predicting no change", "least_change_taken_as_resolved": "0.65 eV"}, "hole barrier": {"bar": "missed, with an error in a change of substrate of 0.80 eV, against a bar of 0.40 and 1.71 for predicting no change", "least_change_taken_as_resolved": "0.8 eV"}}, "failed": {"a barrier's change between two metals on one substrate": "an error of 0.44 eV, against a bar of 0.40 and 0.38 for predicting no change", "work of separation": "an error in a change of 1.04 J/m², against a bar of 0.45 and 0.54 for predicting no change"}}, "known_limit": "Against measurements of liquid metals on crystals with a gap, this method's works of separation did worse than predicting no change. They are those of ideal, clean faces, and can be many times the measured ones, above all on diamond, SiC and nitrides. Our DFT code often warns that a k-mesh, which is shifted off Γ, lacks the crystal's symmetry. For 107 bulk crystals with that warning, the HSE06 gaps were within 0.1 eV of VASP's. Its effect on the slabs is untested.", "warnings": ["Nothing tests how far the two crystals would react in time, or whether this interface could be grown. Other faces, endings or oxygen contents can give very different values."], "substrate": {"formula": "Ba2ZnSb2", "space_group": "Ibam", "lattice_lengths_A": [7.205, 14.174, 6.968], "face": "(010)", "cells_in_the_ending": 1, "outer_planes_before_relaxing": "Ba₂, Sb₂ at 0.4 Å, Zn₂ at 1.9 Å", "on_the_relaxed_bare_face": "each element's outermost atom lies at a depth of 0.0 Å for Ba, 0.3 Å for Sb and 1.9 Å for Zn", "hse06_gap_eV": 0.62, "r2scan_rvv10_gap_without_spin_orbit_coupling_eV": 0.56, "spin_orbit_coupling_included": true, "bare_ionisation_energy_eV": 2.99, "bare_electron_affinity_eV": 2.38}, "film": {"formula": "NbGe2", "space_group": "P6_222", "lattice_lengths_A": [4.957, 4.957, 6.768], "face": "(10-10)", "cells_in_the_ending": 1, "outer_planes_before_relaxing": "Nb, Ge₂ at 0.7 Å, Ge at 1.4 Å, Nb₂ at 2.1 Å", "on_the_relaxed_bare_face": "each element's outermost atom lies at a depth of 0.0 Å for Nb and 0.3 Å for Ge", "note": "The lattice lengths are the unstrained crystal's, and the bare levels the strained film's.", "bare_work_function_eV": 3.8}, "fit": "3 cells of NbGe₂(10-10) on 2 of Ba₂ZnSb₂(010), with [0001] along [001], in 100.4 Å² and 161 atoms; the film is strained by +2.9% and −3.1% in the plane and −0.1% along its normal", "values": {"electron_barrier_eV": 0.17, "hole_barrier_eV": 0.45, "work_of_separation_J_per_m2": 1.08, "shortest_distance_across_A": 2.93, "interface_dipole_eV": 1.25}, "standard_errors": {}, "definitions": {"electron_barrier_eV": "The substrate's conduction edge less the Fermi level.", "hole_barrier_eV": "The Fermi level less the substrate's valence edge.", "work_of_separation_J_per_m2": "The energy to part the interface into two relaxed slabs, with the film still strained.", "shortest_distance_across_A": "The shortest distance between an atom of the substrate and one of the film.", "interface_dipole_eV": "How far joining raises the film's levels against the substrate's, from where a common vacuum level puts them."}, "search": ["the learned potential PET-MAD, with D3's dispersion, relaxed 32 placings of 2 pairs of endings, and has a work of separation of 1.24 J/m² for this one", "Ba₂ZnSb₂ ends, before relaxing and in one cell of its face, in Ba₂, Sb₂ at 0.4 Å, Zn₂ at 1.9 Å", "NbGe₂ ends, before relaxing and in one cell of its face, in Nb, Ge₂ at 0.7 Å, Ge at 1.4 Å, Nb₂ at 2.1 Å", "NbGe₂ is chiral, and the search may have laid it in either hand"], "other_endings": ["in the same DFT with NbGe₂ ending in Ge₂, Ge at 0.7 Å, Nb₂ at 1.4 Å, Ge at 2.2 Å, which ranks 0.09 J/m² behind: electron barrier 0.36 eV, hole barrier 0.26 eV, dipole +1.83 eV and work of separation 1.00 J/m², with a bare work function of 4.56 eV for NbGe₂ and Ge–Sb nearest across (its joined cell's furthest atom, of Ge, moved 0.44 Å)"], "bonding": "shortest distance across 2.93 Å (Nb–Sb, the film's atom first); contacts within 1.17 times their covalent radii and 0.7 Å of both atoms' shortest: Nb–Sb 4.0 per nm² at 2.93–3.14 Å, Ge–Sb 2.0 per nm² at 2.97–2.98 Å, Ge–Ba 8.0 per nm² at 3.17–3.78 Å, Nb–Ba 4.0 per nm² at 3.48–3.54 Å", "structure": {"cell_A": [[6.968, 0.0, 0.0], [0.0, 14.409, 0.0], [0.0, 0.0, 53.76]], "symbols": "Ba Ba Sb Sb Zn Zn Sb Sb Ba Ba Ba Ba Sb Sb Zn Zn Sb Sb Ba Ba Ba Ba Sb Sb Zn Zn Sb Sb Ba Ba Ba Ba Sb Sb Zn Zn Sb Sb Ba Ba Ba Ba Sb Sb Zn Zn Sb Sb Ba Ba Ba Ba Sb Sb Zn Zn Sb Sb Ba Ba Ba Ba Sb Sb Zn Zn Sb Sb Ba Ba Ba Ba Sb Sb Zn Zn Sb Sb Ba Ba Ge Ge Ge Nb Nb Ge Ge Ge Nb Ge Ge Ge Nb Nb Ge Ge Ge Nb Ge Ge Ge Nb Nb Ge Ge Ge Nb Ge Ge Ge Nb Nb Ge Ge Ge Nb Ge Ge Ge Nb Nb Ge Ge Ge Nb Ge Ge Ge Nb Nb Ge Ge Ge Nb Ge Ge Ge Nb Nb Ge Ge Ge Nb Ge Ge Ge Nb Nb Ge Ge Ge Nb Ge Ge Ge Nb Nb Ge Ge Ge Nb", "substrate_atoms": 80, "positions_from_the_learned_potential_A": [[0.0, 5.69, 7.34], [3.49, 1.53, 7.34], [3.49, 5.1, 7.69], [0.0, 2.13, 7.69], [1.75, 3.61, 9.26], [5.23, 3.61, 9.26], [3.49, 2.13, 10.77], [0.01, 5.09, 10.78], [0.01, 1.45, 11.18], [3.49, 5.76, 11.19], [3.48, 2.14, 14.36], [0.0, 5.07, 14.36], [0.0, 1.48, 14.73], [3.48, 5.73, 14.73], [5.23, 0.0, 16.29], [1.74, 0.0, 16.29], [0.0, 5.73, 17.86], [3.48, 1.48, 17.86], [3.48, 5.07, 18.23], [6.97, 2.14, 18.23], [0.0, 5.74, 21.44], [3.48, 1.46, 21.44], [3.48, 5.08, 21.82], [0.0, 2.12, 21.82], [1.74, 3.6, 23.38], [5.23, 3.6, 23.38], [3.48, 2.12, 24.95], [0.0, 5.08, 24.95], [6.97, 1.46, 25.32], [3.48, 5.74, 25.32], [3.49, 2.09, 28.46], [0.06, 5.04, 28.47], [6.95, 1.47, 28.94], [3.56, 5.72, 28.85], [5.25, 14.39, 30.55], [1.77, 14.38, 30.41], [0.24, 5.65, 31.97], [3.41, 1.28, 32.21], [3.78, 4.72, 32.13], [6.92, 2.17, 32.42], [0.0, 12.89, 7.34], [3.49, 8.74, 7.34], [3.49, 12.3, 7.69], [0.0, 9.34, 7.69], [1.75, 10.82, 9.26], [5.23, 10.82, 9.26], [3.49, 9.33, 10.77], [0.01, 12.29, 10.78], [0.01, 8.66, 11.18], [3.49, 12.97, 11.19], [3.48, 9.34, 14.36], [0.0, 12.27, 14.36], [0.0, 8.68, 14.73], [3.48, 12.93, 14.73], [5.23, 7.2, 16.29], [1.74, 7.2, 16.29], [0.0, 12.93, 17.86], [3.48, 8.68, 17.86], [3.48, 12.27, 18.23], [6.97, 9.34, 18.23], [0.0, 12.95, 21.44], [3.48, 8.67, 21.44], [3.48, 12.29, 21.82], [0.0, 9.33, 21.82], [1.74, 10.81, 23.38], [5.23, 10.81, 23.38], [3.48, 9.33, 24.95], [0.0, 12.29, 24.95], [6.97, 8.67, 25.32], [3.48, 12.95, 25.32], [3.45, 9.33, 28.47], [0.02, 12.28, 28.46], [6.93, 8.66, 28.86], [3.54, 12.89, 28.94], [5.24, 7.19, 30.47], [1.76, 7.18, 30.41], [0.12, 13.08, 32.22], [3.29, 8.69, 31.97], [3.59, 12.18, 32.42], [6.71, 9.64, 32.16], [6.53, 8.18, 46.42], [4.01, 10.94, 46.42], [1.78, 9.56, 45.77], [6.44, 10.71, 45.04], [4.09, 8.4, 45.04], [1.78, 11.96, 44.46], [4.1, 10.79, 43.65], [6.44, 8.33, 43.65], [1.78, 9.56, 42.89], [6.44, 10.79, 42.24], [4.1, 8.33, 42.24], [1.78, 11.97, 41.57], [6.41, 8.36, 40.79], [4.12, 10.76, 40.8], [1.78, 9.56, 40.05], [4.12, 8.39, 39.36], [6.43, 10.75, 39.35], [1.8, 11.97, 38.65], [6.48, 8.41, 37.97], [4.14, 10.78, 37.91], [1.86, 9.59, 37.32], [6.51, 10.73, 36.54], [4.18, 8.33, 36.6], [1.86, 11.84, 35.42], [4.42, 10.52, 35.05], [6.68, 8.29, 35.02], [2.22, 9.26, 34.56], [6.53, 12.98, 46.42], [4.01, 1.34, 46.42], [1.78, 14.36, 45.77], [6.44, 1.11, 45.04], [4.09, 13.21, 45.04], [1.78, 2.36, 44.46], [4.1, 1.19, 43.65], [6.44, 13.13, 43.65], [1.78, 14.37, 42.89], [6.44, 1.18, 42.24], [4.1, 13.14, 42.24], [1.78, 2.36, 41.57], [6.41, 13.16, 40.79], [4.12, 1.16, 40.8], [1.78, 14.36, 40.05], [4.11, 13.2, 39.32], [6.42, 1.12, 39.32], [1.75, 2.36, 38.65], [6.45, 13.18, 37.89], [4.07, 1.15, 37.9], [1.78, 14.37, 37.22], [6.42, 1.16, 36.48], [4.1, 13.16, 36.48], [1.7, 2.49, 35.43], [4.07, 1.12, 35.08], [6.45, 13.2, 35.07], [1.77, 14.37, 34.46], [6.53, 3.37, 46.42], [4.01, 6.14, 46.42], [1.78, 4.76, 45.77], [6.44, 5.91, 45.04], [4.09, 3.6, 45.04], [1.78, 7.16, 44.46], [4.1, 5.99, 43.65], [6.44, 3.53, 43.65], [1.78, 4.76, 42.89], [6.44, 5.99, 42.24], [4.1, 3.53, 42.24], [1.78, 7.16, 41.57], [6.41, 3.56, 40.79], [4.12, 5.96, 40.8], [1.78, 4.76, 40.05], [4.1, 3.57, 39.34], [6.41, 5.92, 39.36], [1.78, 7.16, 38.74], [6.38, 3.54, 37.9], [4.05, 5.91, 37.98], [1.7, 4.74, 37.33], [6.34, 6.0, 36.61], [4.01, 3.6, 36.54], [1.79, 7.16, 36.05], [3.87, 6.02, 35.02], [6.1, 3.83, 35.04], [1.35, 5.08, 34.57]], "relaxed_positions_A": [[0.0, 5.69, 7.34], [3.49, 1.53, 7.34], [3.49, 5.1, 7.69], [0.0, 2.13, 7.69], [1.75, 3.61, 9.26], [5.23, 3.61, 9.26], [3.49, 2.13, 10.77], [0.01, 5.09, 10.78], [0.01, 1.45, 11.18], [3.49, 5.76, 11.19], [3.48, 2.14, 14.36], [0.0, 5.07, 14.36], [0.0, 1.48, 14.73], [3.48, 5.73, 14.73], [5.23, 0.0, 16.29], [1.74, 0.0, 16.29], [0.0, 5.73, 17.86], [3.48, 1.48, 17.86], [3.48, 5.07, 18.23], [6.97, 2.14, 18.23], [0.0, 5.74, 21.44], [3.48, 1.46, 21.44], [3.48, 5.08, 21.82], [0.0, 2.12, 21.82], [1.74, 3.6, 23.38], [5.23, 3.6, 23.38], [3.48, 2.12, 24.95], [0.0, 5.08, 24.95], [6.97, 1.46, 25.32], [3.48, 5.74, 25.32], [3.5, 2.07, 28.53], [0.04, 5.04, 28.49], [6.95, 1.47, 28.94], [3.54, 5.7, 28.81], [5.24, 14.39, 30.6], [1.76, 14.39, 30.45], [0.24, 5.66, 31.95], [3.38, 1.33, 32.21], [3.79, 4.86, 32.15], [6.9, 2.16, 32.45], [0.0, 12.89, 7.34], [3.49, 8.74, 7.34], [3.49, 12.3, 7.69], [0.0, 9.34, 7.69], [1.75, 10.82, 9.26], [5.23, 10.82, 9.26], [3.49, 9.33, 10.77], [0.01, 12.29, 10.78], [0.01, 8.66, 11.18], [3.49, 12.97, 11.19], [3.48, 9.34, 14.36], [0.0, 12.27, 14.36], [0.0, 8.68, 14.73], [3.48, 12.93, 14.73], [5.23, 7.2, 16.29], [1.74, 7.2, 16.29], [0.0, 12.93, 17.86], [3.48, 8.68, 17.86], [3.48, 12.27, 18.23], [6.97, 9.34, 18.23], [0.0, 12.95, 21.44], [3.48, 8.67, 21.44], [3.48, 12.29, 21.82], [0.0, 9.33, 21.82], [1.74, 10.81, 23.38], [5.23, 10.81, 23.38], [3.48, 9.33, 24.95], [0.0, 12.29, 24.95], [6.97, 8.67, 25.32], [3.48, 12.95, 25.32], [3.48, 9.33, 28.49], [0.02, 12.3, 28.53], [6.95, 8.67, 28.81], [3.54, 12.9, 28.94], [5.25, 7.18, 30.41], [1.76, 7.18, 30.38], [0.15, 13.02, 32.21], [3.28, 8.7, 31.94], [3.6, 12.18, 32.45], [6.71, 9.5, 32.16], [6.53, 8.18, 46.47], [4.0, 10.95, 46.46], [1.78, 9.57, 45.82], [6.43, 10.72, 45.08], [4.09, 8.41, 45.09], [1.78, 11.97, 44.5], [4.09, 10.8, 43.69], [6.43, 8.34, 43.7], [1.78, 9.57, 42.93], [6.43, 10.8, 42.28], [4.09, 8.34, 42.29], [1.78, 11.97, 41.62], [6.4, 8.37, 40.84], [4.11, 10.77, 40.84], [1.78, 9.57, 40.09], [4.12, 8.39, 39.41], [6.43, 10.78, 39.39], [1.81, 11.98, 38.67], [6.48, 8.44, 38.03], [4.14, 10.76, 37.94], [1.86, 9.59, 37.36], [6.53, 10.76, 36.54], [4.18, 8.3, 36.62], [1.88, 11.83, 35.47], [4.46, 10.44, 35.02], [6.64, 8.39, 35.14], [2.21, 9.26, 34.61], [6.53, 12.99, 46.47], [4.0, 1.35, 46.46], [1.78, 14.37, 45.82], [6.43, 1.12, 45.08], [4.09, 13.22, 45.09], [1.78, 2.36, 44.5], [4.09, 1.2, 43.69], [6.43, 13.14, 43.7], [1.78, 14.37, 42.93], [6.43, 1.19, 42.28], [4.09, 13.14, 42.29], [1.78, 2.37, 41.62], [6.4, 13.17, 40.84], [4.11, 1.16, 40.84], [1.78, 14.37, 40.09], [4.13, 13.19, 39.35], [6.39, 1.14, 39.35], [1.74, 2.36, 38.67], [6.45, 13.2, 37.92], [4.07, 1.13, 37.93], [1.77, 14.37, 37.28], [6.41, 1.19, 36.49], [4.1, 13.14, 36.49], [1.67, 2.51, 35.47], [4.14, 1.03, 35.07], [6.38, 13.3, 35.07], [1.77, 14.37, 34.53], [6.53, 3.38, 46.47], [4.0, 6.15, 46.46], [1.78, 4.76, 45.82], [6.43, 5.92, 45.08], [4.09, 3.61, 45.09], [1.78, 7.17, 44.5], [4.09, 6.0, 43.69], [6.43, 3.53, 43.7], [1.78, 4.77, 42.93], [6.43, 6.0, 42.28], [4.09, 3.54, 42.29], [1.78, 7.17, 41.62], [6.4, 3.57, 40.84], [4.11, 5.97, 40.84], [1.78, 4.76, 40.09], [4.09, 3.55, 39.39], [6.4, 5.94, 39.41], [1.78, 7.17, 38.78], [6.38, 3.57, 37.94], [4.03, 5.89, 38.03], [1.69, 4.74, 37.36], [6.34, 6.03, 36.62], [3.99, 3.57, 36.55], [1.78, 7.17, 36.08], [3.88, 5.94, 35.13], [6.05, 3.9, 35.02], [1.33, 5.08, 34.61]], "largest_force_eV_per_A": 0.045}, "run_times": ["structure search with the learned potential PET-MAD and D3 (161 atoms): 202 s on 16 vCPUs (AMD EPYC).", "r²SCAN+rVV10 potentials and edges of a bulk crystal in our DFT code (10 atoms): 10 s on 16 vCPUs (AMD EPYC).", "HSE06 band edges of a bulk crystal in our DFT code (10 atoms): 20 s on 16 vCPUs (AMD EPYC).", "r²SCAN+rVV10 relaxation of a slab in our DFT code, 5 runs (80 to 161 atoms): 124 to 794 s each on 16 vCPUs (Intel Xeon).", "r²SCAN+rVV10 single point of a slab in our DFT code, 2 runs (161 atoms): 290 to 309 s each on 60 vCPUs (Intel Xeon).", "r²SCAN+rVV10 single point of a slab in our DFT code, 3 runs (80 to 81 atoms): 132 to 185 s each on 16 vCPUs (Intel Xeon)."]}